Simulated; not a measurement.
{"property": "local vibrational modes of a defect", "host": "zinc-blende GaAs", "formula": "GaAs", "defect": "Mg on a site of Ga paired with S on a site of As", "symbol": "Mg_Ga–S_As", "charge": "0", "space_group_of_the_host": "F-43m", "series": ["Local modes of Mg on a site of Ga paired with another defect, in zinc-blende GaAs", "Local modes of Mg_Ga–S_As in zinc-blende GaAs, by charge", "Local modes of Mg_Ga–S_As(0) across hosts"], "method": "Every value is calculated by DFT, and not measured, in the plane-wave PAW program VASP 6.6.1, and is in the meta-GGA r²SCAN unless it's under another method's name. The cell has 64 sites, on the lattice of r²SCAN in our DFT code, with a shifted 2×2×2 k-mesh, a cutoff of 500 eV and the PAW files As_GW, Ga_d_GW, Mg and S_GW. Each run began with a rough one in PBEsol. The form and spin that it starts from were the lowest at this charge in HSE06, in a search of many sites, shapes and spins in our DFT code, on an earlier build, in which this charge is stable for some Fermi levels. That leaves out states whose carrier spreads into the host's bands. Such a search misses a lower form in about 4% of cases. r²SCAN relaxed that start, and moved each light atom (S#2 and Mg#1) by ±0.02 Å along three axes. The other force constants began as the perfect supercell's in r²SCAN, with guessed springs for new bonds. Those that a local mode needs were then calculated, by further moves along it, until at least 95% of it lay along calculated moves. That analysis is by our own code. To compare methods, r²SCAN, the screened hybrid HSE06 and the GGAs PBEsol and RPBE were each set to relax the defect in a cell of 64 sites with one k-point, and to move it there along the highest of those modes, up to three (only the highest of a degenerate set), allowing for a small change in their shape. All keep that one lattice. Each method's own would change its values. There is no dispersion term, spin–orbit coupling, temperature or zero-point expansion of the lattice.", "lab_check": "For modes of heavier atoms, r²SCAN passed a check against 45 measured lines in semiconductors, with none in an oxide. It found no mode for one. Its harmonic values of the rest were 2.0% off on average and 9% at worst, and its changes between defects in one host were 8% off, with the right sign in 269 of the 270 that were over 3%. HSE06 was about 2% off, and PBEsol and RPBE 3 to 4% too low. Over both H and heavier atoms, 45 isotope shifts were 4.6% off. Most of the measured lines were read in abstracts, reviews and tables, and no mode in a gap of the host's bands was among them.", "known_error": "No larger cell was tried in this host. In silicon, a cell of this size with this k-mesh mostly gave wavenumbers up to 3% lower than one of 216 sites, and another structure for H beside Pt or Ag. Harder PAW files at 950 eV changed 115 defects' modes by 0.5% on average and 7% at most. Moving every atom changed three defects' by at most 0.2%. A mode near a band's edge can count as local in one cell and not in another, and one can be missed if it's weakly localised, above all in a gap, or if it lies mostly on a displaced neighbour. Under 1,000 cm⁻¹ HSE06's values, which come from its forces, are now and then rough. ", "definitions": "A local mode here lies outside the perfect crystal's phonon bands (over 1% above their top, or in a gap and 2.5% clear of them), and has at least 30% of its kinetic energy on the light atoms and their neighbours. The defect's other atoms may have modes of their own, which are given apart, and only where they were calculated and lie over 2% above the bands. The point group is that of the atoms within about 3 Å of the defect, to 0.05 Å. Modes that it makes degenerate are given as one, at their mean, since the cell's shape and its k-points can split them, and can lower the point group too. Wavenumbers are harmonic unless they're called anharmonic, and are for each element's commonest isotope. Whether a mode shows in infrared absorption or Raman scattering isn't calculated. A light atom's force constants and own wavenumbers are with every other atom held, along its three principal axes, and aren't lines of a spectrum. Its quartiles are those of the wavenumbers among which its kinetic energy along that axis is shared once all atoms move. Inside the host's bands these are rough, since they rest mostly on the perfect crystal's force constants, and are no sharp lines. A small v is a vacancy.", "structure_in_r²SCAN": {"shape": "One Mg lies on a 4-fold site of Ga, with 1 S at 2.49 Å and 3 As at 2.54 Å. One S lies on a 4-fold site of As, with 3 Ga at 2.45 Å and 1 Mg at 2.49 Å. Those two atoms are 2.49 Å apart.", "point_group": "C3v", "atoms_Å": {"Mg#1": "0.000 0.000 0.000", "S#2": "-1.438 1.438 -1.438", "Ga#3": "-2.786 2.786 0.098", "Ga#4": "0.098 2.787 -2.786", "Ga#5": "-2.786 -0.099 -2.786", "As#6": "-1.361 -1.520 1.520", "As#7": "1.519 -1.520 -1.360", "As#8": "1.520 1.361 1.520"}, "largest_force_left_eV/Å": 0.006}, "electrons_in_r²SCAN": {"net_spin_μB": 0, "least_gap_within_one_spin_at_the_k_point_eV": 1.63, "energies_of_other_net_spins_above_it_unrelaxed_with_64_sites_and_one_k_point_eV": {"2 μB": 1.58}}, "top_of_the_host's_phonon_bands_in_r²SCAN": "285 cm⁻¹, from the force constants of a perfect cell of 216 sites. Those lack the long-range field of the longest longitudinal optical waves, which may lie higher, or in a gap. Without that field a gap among the optical bands can also close, and a mode in it then isn't listed.", "local_modes": [{"r²SCAN_wavenumber_cm⁻¹": 331, "degeneracy": 1, "lies": "16% above the host's phonon bands", "motion": "It's shared by Mg#1 and S#2.", "shares_of_its_kinetic_energy": {"Mg#1": 0.56, "S#2": 0.35}, "moves_for_a_longest_of_1": {"Mg#1": "0.58 -0.58 0.57", "S#2": "-0.40 0.40 -0.40", "As#6": "0.05 0.06 -0.06", "As#7": "-0.06 0.06 0.05", "As#8": "-0.06 -0.05 -0.06"}, "changes_of_bonds_with_those_moves": {"S#2–Ga#3": -0.18, "S#2–Ga#5": -0.18, "S#2–Ga#4": -0.18, "Mg#1–S#2": 1.69, "Mg#1–As#8": -0.48, "Mg#1–As#7": -0.48, "Mg#1–As#6": -0.47}, "direction_of_Mg#1's_move": "0° from a ⟨111⟩ direction", "isotopes_in_r²SCAN": [{"change": "³⁴S in place of ³²S at S#2", "wavenumber_cm⁻¹": 328, "shift_cm⁻¹": -3.4}, {"change": "²⁶Mg in place of ²⁴Mg at Mg#1", "wavenumber_cm⁻¹": 324, "shift_cm⁻¹": -7.1}], "by_method_with_64_sites_and_one_k_point_cm⁻¹": {"r²SCAN": 330, "HSE06": 327, "PBEsol": 322, "RPBE": 342}, "methods'_range_as_%_of_their_mean": 6.1}, {"r²SCAN_wavenumber_cm⁻¹": 324, "degeneracy": 2, "split_in_this_cell_into_cm⁻¹": [324, 324], "lies": "14% above the host's phonon bands", "shares_of_its_kinetic_energy": {"Mg#1": 0.74, "As#6": 0.08, "As#7": 0.08, "As#8": 0.08}, "isotopes_in_r²SCAN": [{"change": "²⁶Mg in place of ²⁴Mg at Mg#1", "wavenumber_cm⁻¹": 315, "shift_cm⁻¹": -9.2}], "by_method_with_64_sites_and_one_k_point_cm⁻¹": {"r²SCAN": 329, "HSE06": 325, "PBEsol": 318, "RPBE": 331}, "methods'_range_as_%_of_their_mean": 3.9}], "light_atoms_in_r²SCAN": [{"atom": "S#2", "neighbours_Å": {"Ga#3": 2.448, "Ga#5": 2.449, "Ga#4": 2.449, "Mg#1": 2.49}, "principal_axes": [{"axis": "-0.58 0.58 -0.57", "force_constant_eV/Å²": 7.65, "own_wavenumber_cm⁻¹": 255, "quartiles_cm⁻¹": [200, 240, 330]}, {"axis": "-0.41 0.40 0.82", "force_constant_eV/Å²": 7.06, "own_wavenumber_cm⁻¹": 245, "quartiles_cm⁻¹": [230, 250, 270]}, {"axis": "0.70 0.71 0.01", "force_constant_eV/Å²": 7.05, "own_wavenumber_cm⁻¹": 245, "quartiles_cm⁻¹": [230, 250, 270]}]}, {"atom": "Mg#1", "neighbours_Å": {"S#2": 2.49, "As#8": 2.544, "As#7": 2.544, "As#6": 2.544}, "principal_axes": [{"axis": "0.80 0.26 -0.54", "force_constant_eV/Å²": 7.35, "own_wavenumber_cm⁻¹": 289, "quartiles_cm⁻¹": [260, 320, 320]}, {"axis": "-0.16 -0.77 -0.61", "force_constant_eV/Å²": 7.35, "own_wavenumber_cm⁻¹": 289, "quartiles_cm⁻¹": [270, 320, 320]}, {"axis": "0.57 -0.58 0.58", "force_constant_eV/Å²": 6.6, "own_wavenumber_cm⁻¹": 274, "quartiles_cm⁻¹": [170, 330, 330]}]}], "bonds_by_method_with_64_sites_and_one_k_point_Å": {"mean from S#2 to Ga#3, Ga#5 and Ga#4": {"r²SCAN": 2.45, "HSE06": 2.447, "PBEsol": 2.442, "RPBE": 2.446}, "Mg#1–S#2": {"r²SCAN": 2.49, "HSE06": 2.492, "PBEsol": 2.491, "RPBE": 2.465}}, "host_crystal": {"primitive_cell_Å": ["2.8340 -2.8341 0.0000", "-2.8340 0.0000 -2.8340", "2.8340 2.8341 0.0000"], "supercell_matrices": {"64 sites": [[2, 4, 2], [2, 0, 2], [2, 0, -2]]}}, "run_times": ["r²SCAN relaxation, force constants and local modes, in VASP, in the small cell, on a 2×2×2 k-mesh (64 atoms): 3,982 s on 32 vCPUs (AMD EPYC).", "r²SCAN relaxation and displacements, in VASP, in the small cell (64 atoms): 669 s on 16 vCPUs (AMD EPYC).", "HSE06 relaxation and displacements, in VASP, in the small cell (64 atoms): 1,086 s on 32 vCPUs (AMD EPYC).", "PBEsol relaxation and displacements, in VASP, in the small cell (64 atoms): 524 s on 16 vCPUs (AMD EPYC).", "RPBE relaxation and displacements, in VASP, in the small cell (64 atoms): 304 s on 16 vCPUs (AMD EPYC).", "r²SCAN single point at another spin, in VASP, in the small cell (64 atoms): 108 s on 32 vCPUs (Intel Xeon)."]}